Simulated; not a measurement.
{"subject": "Diffusion of N as an interstitial along the Σ7 (321)[-111] symmetric tilt boundary of NiAl (CsCl type)", "series": ["Interstitials diffusing along the Σ7 (321)[-111] symmetric tilt boundary of NiAl (CsCl type), in which the moving element changes", "Diffusion of N as an interstitial along grain boundaries of NiAl (CsCl type), in which the boundary changes"], "method": "Plane-wave PAW r²SCAN, at a cutoff of 510 eV, with no spin–orbit coupling, zero-point energy, tunnelling or entropy. The periodic cell has 204 sites and one defect, 9.1 Å from its images. Its size is fixed, as are the atoms at its second boundary, 13.2 Å away. The perfect crystal's cell has 128 sites, and meshes that are about as dense. A learned potential proposed the defect's forms and the hops between them, some of several atoms at once, within about 4.5 Å of the boundary. An optimiser of ours then relaxed on r²SCAN's forces the forms that might be lowest, and the forms and saddles of the lowest routes, aiming at 0.03 eV/Å, on 4 k-points and with a Gaussian smearing of 0.25 eV. Those runs had no spin. Hops in which atoms pass from site to site in a ring round the cell, or that take an antisite about half its width from the rest of the defect, were left out. Each relaxed hop was traced from end to end, in steps that move no atom by more than about 1 Å, so a short one may have no points but its ends and its top. No frequencies were calculated. Each energy is a single point on 24 k-points, with a search for lower electronic states, extrapolated from a smearing of 0.15 eV. There the program solves a few k-points and interpolates to the rest, and the search's trials take a coarser mesh. The other methods are such single points on r²SCAN's deciding structures, on 24 k-points, scaled to their own volume of NiAl: PBEsol (480 eV, lengths × 0.9993) and RPBE (480 eV, lengths × 1.0186). Lengths, charges and moments are r²SCAN's. A route is a chain of hops that carries N on without end, at least partly along the named direction, and its migration barrier is its highest point over that defect's lowest form. Each migration barrier counts from the lowest state in its own cell, so where the boundary binds the mover it can have a higher one than the crystal and still carry more.", "known_errors": "In random cases without a gap, a second search, twice as hard and on another potential, changed the easiest direction's value by 0.03 eV on average (2% of the mean value), and by over 0.1 eV in 4 of 32, and the other direction's by 0.02 eV on average (1% of the mean value), and by over 0.1 eV in 3 of 32. In tests, mostly of metals' grain boundaries, a new search in a cell of about twice the area changed the easiest direction's value by 0.15 eV on average (8% of the mean value), and by over 0.1 eV in 7 of 12, and the other direction's by 0.13 eV on average (6% of the mean value), and by over 0.1 eV in 3 of 11. One ordered boundary or interface at 0 K isn't a real one, which is more disordered and has many routes.", "lab_check": "Too few measurements could be compared to pass or fail our migration barriers in conducting compounds. The mean error of r²SCAN was 1.56 eV for 3 loosely measured activation energies of guests in films of TiN (205% of their size, with all of ours too high). Such measurements disagree widely, and a film may have open gaps between its grains.", "clean_boundary": {"method": "r²SCAN", "crystal": "CsCl type", "sigma": 7, "disorientation_deg": 38.21, "energy_J_m2": 1.101, "excess_volume_A": 0.23, "work_of_separation_J_m2": 3.0, "roomiest_hole_radius_A": 1.91, "roomiest_hole_radius_in_the_bulk_A": 1.6, "repeat_in_coincidence_cells": 1, "found_by": "A search of 787 trials on interatomic potentials, ranked by the learned PET-MAD, varied the grains' slide, the boundary's number of atoms and its repeat, at the crystal's composition. r²SCAN relaxed the lowest candidates, and this is the lowest of those that ended soundly, or the simplest that ties with it."}, "in_the_perfect_crystal": [{"defect": "N as an interstitial", "searched": {"PET-MAD": {"starts": 23, "forms": 2, "paths": 15}, "r²SCAN": {"forms": 2, "paths": 1}}, "forms": [{"form": "A", "N": {"neighbours_A": {"Ni": [1.85, 1.85], "Al": [1.98, 1.98, 1.98, 1.98]}, "next_atom_beyond_those_A": 3.24, "Voronoi_volume_A3": 7.3, "Bader_charge_e": -2.29}, "over_the_lowest_form_eV": {"r²SCAN": 0.0}}, {"form": "B", "N": {"neighbours_A": {"Al": [1.79, 1.79], "Ni": [2.0, 2.0, 2.0, 2.01]}, "next_atom_beyond_those_A": 3.24, "Voronoi_volume_A3": 7.2}, "over_the_lowest_form_eV": {"r²SCAN": 0.16}}], "main_hops": [{"hop": 1, "between_forms": ["A", "B"], "atoms_that_move_A": [["N", 1.43]], "N_at_the_top": {"neighbours_A": {"Al": [1.81, 1.81], "Ni": [1.88, 1.88]}, "next_atom_beyond_those_A": 2.57, "Voronoi_volume_A3": 8.0, "Bader_charge_e": -1.93}, "top_over_its_two_ends_eV": {"r²SCAN": [0.54, 0.38]}, "top_over_the_lowest_form_eV": {"r²SCAN": 0.54}}], "lowest_route_in_any_direction": {"hops_in_a_repeat": 2, "repeat_A": 2.86, "highest_hop": 1, "migration_barrier_eV": {"r²SCAN": 0.54, "PBEsol": 0.51, "RPBE": 0.41}}}], "at_the_boundary": [{"defect": "N as an interstitial", "searched": {"PET-MAD": {"starts": 223, "forms": 105, "paths": 661}, "r²SCAN": {"forms": 20, "paths": 16, "further_tops_looked_at": 25}}, "forms": [{"form": "A", "N": {"height_A": 2.66, "neighbours_A": {"Al": [1.94, 1.94, 1.96, 2.01], "Ni": [1.98, 2.04]}, "next_atom_beyond_those_A": 3.13, "Voronoi_volume_A3": 8.1, "Bader_charge_e": -2.31}, "over_the_lowest_form_eV": {"r²SCAN": 0.0}}, {"form": "B", "N": {"height_A": 0.1, "neighbours_A": {"Al": [1.91, 1.97, 2.0], "Ni": [1.92, 1.92]}, "next_atom_beyond_those_A": 2.7, "Voronoi_volume_A3": 9.1}, "atoms_between_sites": ["N", "Ni"], "host_atoms_well_off_their_sites": 1, "over_the_lowest_form_eV": {"r²SCAN": 0.14}}, {"form": "C", "N": {"height_A": 0.68, "neighbours_A": {"Al": [1.9, 1.92, 2.01], "Ni": [1.9, 1.96]}, "next_atom_beyond_those_A": 2.68, "Voronoi_volume_A3": 9.1}, "atoms_between_sites": ["N", "Ni"], "host_atoms_well_off_their_sites": 1, "over_the_lowest_form_eV": {"r²SCAN": 0.18}}, {"form": "D", "N": {"height_A": 0.11, "neighbours_A": {"Ni": [2.0, 2.05, 2.13], "Al": [2.05, 2.07, 2.16, 2.57, 2.57]}, "next_atom_beyond_those_A": 3.11, "Voronoi_volume_A3": 8.8, "Bader_charge_e": -1.95}, "over_the_lowest_form_eV": {"r²SCAN": 0.21}}, {"form": "E", "N": {"height_A": 0.16, "neighbours_A": {"Al": [1.82, 1.83], "Ni": [1.93, 2.09, 2.14]}, "next_atom_beyond_those_A": 2.91, "Voronoi_volume_A3": 9.5}, "over_the_lowest_form_eV": {"r²SCAN": 0.42}}, {"form": "F", "N": {"height_A": 0.17, "neighbours_A": {"Al": [1.91, 1.93, 2.14], "Ni": [2.0, 2.02, 2.08]}, "next_atom_beyond_those_A": 2.75, "Voronoi_volume_A3": 8.5, "Bader_charge_e": -1.95}, "over_the_lowest_form_eV": {"r²SCAN": 0.47}}, {"form": "G", "N": {"height_A": 3.93, "neighbours_A": {"Ni": [1.86, 1.87], "Al": [1.95, 1.95, 1.97, 2.01]}, "next_atom_beyond_those_A": 3.22, "Voronoi_volume_A3": 7.3}, "over_the_lowest_form_eV": {"r²SCAN": 1.06}}, {"form": "H", "N": {"height_A": 4.65, "neighbours_A": {"Ni": [1.9, 1.9], "Al": [1.94, 1.96, 1.96, 2.06]}, "next_atom_beyond_those_A": 3.22, "Voronoi_volume_A3": 7.6}, "over_the_lowest_form_eV": {"r²SCAN": 1.07}}, {"form": "I", "N": {"height_A": 3.94, "neighbours_A": {"Al": [1.78, 1.79], "Ni": [1.98, 2.01, 2.01, 2.02]}, "next_atom_beyond_those_A": 3.14, "Voronoi_volume_A3": 7.2, "Bader_charge_e": -1.92}, "over_the_lowest_form_eV": {"r²SCAN": 1.23}}, {"form": "J", "N": {"height_A": 4.3, "neighbours_A": {"Al": [1.79, 1.79], "Ni": [1.99, 2.0, 2.01, 2.01]}, "next_atom_beyond_those_A": 3.21, "Voronoi_volume_A3": 7.2, "Bader_charge_e": -1.92}, "over_the_lowest_form_eV": {"r²SCAN": 1.33}}, {"form": "K", "N": {"height_A": 3.53, "neighbours_A": {"Al": [1.79, 1.79], "Ni": [1.98, 2.0, 2.03, 2.06]}, "next_atom_beyond_those_A": 3.11, "Voronoi_volume_A3": 7.3, "Bader_charge_e": -1.9}, "over_the_lowest_form_eV": {"r²SCAN": 1.33}}], "main_hops": [{"hop": 1, "between_forms": ["E", "C"], "atoms_that_move_A": [["N", 0.98]], "N_at_the_top": {"height_A": 0.35, "neighbours_A": {"Al": [1.83, 1.83], "Ni": [1.92, 1.99]}, "next_atom_beyond_those_A": 2.56, "Voronoi_volume_A3": 9.9}, "top_over_its_two_ends_eV": {"r²SCAN": [0.05, 0.29]}, "top_over_the_lowest_form_eV": {"r²SCAN": 0.48}}, {"hop": 2, "between_forms": ["F", "B"], "atoms_that_move_A": [["Ni", 1.08]], "Ni_at_the_top": {"height_A": 1.15, "neighbours_A": {"N": [2.35], "Al": [2.38, 2.39, 2.52, 2.53, 2.63, 2.78, 3.04], "Ni": [2.65, 2.69, 2.71, 2.92]}, "next_atom_beyond_those_A": 3.34, "Voronoi_volume_A3": 13.1, "Bader_charge_e": -1.1}, "top_over_its_two_ends_eV": {"r²SCAN": [0.05, 0.38]}, "top_over_the_lowest_form_eV": {"r²SCAN": 0.52}}, {"hop": 3, "between_forms": ["F", "C"], "atoms_that_move_A": [["N", 1.49], ["Ni", 1.24]], "N_at_the_top": {"height_A": 0.75, "neighbours_A": {"Al": [1.88, 1.9], "Ni": [1.95, 2.05, 2.17]}, "next_atom_beyond_those_A": 2.71, "Voronoi_volume_A3": 9.4}, "top_over_its_two_ends_eV": {"r²SCAN": [0.22, 0.51]}, "top_over_the_lowest_form_eV": {"r²SCAN": 0.69}}, {"hop": 4, "between_forms": ["D", "B"], "atoms_that_move_A": [["N", 2.09], ["Ni", 0.86]], "N_at_the_top": {"height_A": 0.6, "neighbours_A": {"Al": [1.85, 1.85], "Ni": [1.93, 2.11, 2.36]}, "next_atom_beyond_those_A": 2.72, "Voronoi_volume_A3": 9.5}, "top_over_its_two_ends_eV": {"r²SCAN": [0.51, 0.58]}, "top_over_the_lowest_form_eV": {"r²SCAN": 0.72}}, {"hop": 5, "between_forms": ["H", "I"], "atoms_that_move_A": [["N", 1.49]], "N_at_the_top": {"height_A": 4.3, "neighbours_A": {"Al": [1.82, 1.83], "Ni": [1.87, 1.88]}, "next_atom_beyond_those_A": 2.52, "Voronoi_volume_A3": 8.0, "Bader_charge_e": -1.95}, "top_over_its_two_ends_eV": {"r²SCAN": [0.59, 0.42]}, "top_over_the_lowest_form_eV": {"r²SCAN": 1.66}}, {"hop": 6, "between_forms": ["H", "J"], "atoms_that_move_A": [["N", 1.47]], "N_at_the_top": {"height_A": 4.46, "neighbours_A": {"Al": [1.82, 1.82], "Ni": [1.85, 1.89]}, "next_atom_beyond_those_A": 2.51, "Voronoi_volume_A3": 8.0, "Bader_charge_e": -1.94}, "top_over_its_two_ends_eV": {"r²SCAN": [0.61, 0.34]}, "top_over_the_lowest_form_eV": {"r²SCAN": 1.67}}, {"hop": 7, "between_forms": ["G", "J"], "atoms_that_move_A": [["N", 1.46]], "N_at_the_top": {"height_A": 4.13, "neighbours_A": {"Al": [1.8, 1.81], "Ni": [1.86, 1.89]}, "next_atom_beyond_those_A": 2.51, "Voronoi_volume_A3": 7.9}, "top_over_its_two_ends_eV": {"r²SCAN": [0.62, 0.34]}, "top_over_the_lowest_form_eV": {"r²SCAN": 1.67}}, {"hop": 8, "between_forms": ["G", "K"], "atoms_that_move_A": [["N", 1.38]], "N_at_the_top": {"height_A": 3.68, "neighbours_A": {"Al": [1.8, 1.8], "Ni": [1.9, 1.91]}, "next_atom_beyond_those_A": 2.53, "Voronoi_volume_A3": 8.1}, "top_over_its_two_ends_eV": {"r²SCAN": [0.62, 0.34]}, "top_over_the_lowest_form_eV": {"r²SCAN": 1.68}}], "lowest_route_along_[-111]": {"hops_in_a_repeat": 5, "repeat_A": {"[-111]": 4.96, "[1-45]": 0.0}, "highest_hop": 4, "migration_barrier_eV": {"r²SCAN": 0.72, "PBEsol": 0.69, "RPBE": 0.63}}, "lowest_route_along_[1-45]": {"hops_in_a_repeat": 7, "repeat_A": {"[-111]": 1.65, "[1-45]": 6.19}, "highest_hop": 8, "migration_barrier_eV": {"r²SCAN": 1.68, "PBEsol": 1.59, "RPBE": 1.42}}}], "result": {"in the perfect crystal": {"migration_barrier_eV": {"r²SCAN": 0.54, "PBEsol": 0.51, "RPBE": 0.41}}, "along [-111]": {"migration_barrier_eV": {"r²SCAN": 0.72, "PBEsol": 0.69, "RPBE": 0.63}}, "along [1-45]": {"migration_barrier_eV": {"r²SCAN": 1.68, "PBEsol": 1.59, "RPBE": 1.42}}, "segregation_energy_eV_negative_if_bound": {"r²SCAN": -1.15, "PBEsol": -1.09, "RPBE": -1.02}, "easiest_top_over_the_lowest_state_in_the_perfect_crystal_eV": {"r²SCAN": -0.43, "PBEsol": -0.39, "RPBE": -0.38}, "easiest_direction_less_the_perfect_crystal_eV": {"r²SCAN": 0.18, "PBEsol": 0.18, "RPBE": 0.23}, "agreement": "The methods agree on the sign. In r²SCAN, PBEsol and RPBE the migration barrier is higher along the boundary. They span 0.05 eV, or 22% of the largest.", "with_the_segregation_energy_counted": {"about": "That difference plus the segregation energy is the change in the activation energy of the flux that this defect carries, while it's dilute and in equilibrium with the perfect crystal. A strongly bound one soon fills its sites, and then gains less. Another defect may carry more.", "easiest_direction_less_the_perfect_crystal_eV": {"r²SCAN": -0.97, "PBEsol": -0.9, "RPBE": -0.79}, "agreement": "The methods agree on the sign. In r²SCAN, PBEsol and RPBE that flux has a lower activation energy along the boundary. They span 0.18 eV, or 19% of the largest."}, "log10_rates": {"about": "The common logarithm of (kT/h) exp(−E/kT), per second, with that migration barrier as E. The prefactor is assumed, and entropies and correlation are left out, so it may be off by a few powers of ten. It's for a defect that is already there.", "at_100_C": {"easiest direction": {"r²SCAN": 3.2, "PBEsol": 3.6, "RPBE": 4.4, "spread": 1.2}, "perfect crystal": {"r²SCAN": 5.6, "PBEsol": 6.0, "RPBE": 7.4, "spread": 1.8}}, "at_400_C": {"easiest direction": {"r²SCAN": 7.8, "PBEsol": 8.0, "RPBE": 8.4, "spread": 0.6}, "perfect crystal": {"r²SCAN": 9.1, "PBEsol": 9.3, "RPBE": 10.1, "spread": 1.0}}}}, "structures": {"of": "N as an interstitial, at the boundary, relaxed in r²SCAN", "cell_A": [[8.267, -6.1864, 0.0], [6.6136, 6.1864, 0.0], [0.0, 0.0, 26.4882]], "boundary_at_z_A": 13.24, "symbols": "Ni Al Al Ni Al Al Ni Ni Al Ni Ni Al Al Ni Al Al Ni Ni Al Ni Ni Al Al Ni Al Al Ni Ni Al Ni Ni Al Ni Al Ni Al Al Ni Ni Al Ni Al Ni Al Al Ni Al Ni Ni Al Ni Al Ni Al Al Al Ni Ni Al Ni Ni Al Al Ni Ni Al Ni Al Ni Al Al Ni Ni Al Ni Al Ni Al Al Ni Al Ni Ni Al Ni Al Ni Al Ni Al Ni Al Ni Al Al Ni Ni Al Ni Al Ni Al Al Ni Al Ni Ni Al Ni Al Ni Al Al Al Ni Ni Al Ni Ni Al Al Ni Ni Al Ni Al Ni Al Al Ni Ni Al Ni Al Ni Al Al Ni Al Ni Ni Al Ni Al Ni Al Ni Al Ni Al Ni Al Al Ni Ni Al Ni Al Ni Al Al Ni Al Ni Ni Al Ni Al Ni Al Al Al Ni Ni Al Ni Ni Al Al Ni Ni Al Ni Al Ni Al Al Ni Ni Al Ni Al Ni Al Al Ni Al Ni Ni Al Ni Al Ni Al N", "lowest_form_A": [[1.58, 5.12, 0.62], [4.07, 5.17, 0.62], [4.09, 1.24, 1.09], [1.61, 1.28, 1.19], [2.44, 1.02, 24.66], [2.53, 4.99, 24.97], [5.0, 4.94, 24.97], [4.84, 0.95, 25.12], [0.86, 2.94, 26.01], [3.29, 2.98, 26.04], [6.54, 5.12, 0.62], [9.03, 5.17, 0.62], [9.05, 1.24, 1.09], [6.57, 1.28, 1.19], [7.4, 1.02, 24.66], [7.49, 4.99, 24.97], [9.96, 4.94, 24.97], [9.8, 0.95, 25.12], [5.82, 2.94, 26.01], [8.25, 2.98, 26.04], [11.5, 5.12, 0.62], [13.99, 5.17, 0.62], [14.01, 1.24, 1.09], [11.53, 1.28, 1.19], [12.36, 1.02, 24.66], [12.45, 4.99, 24.97], [14.92, 4.94, 24.97], [14.76, 0.95, 25.12], [10.78, 2.94, 26.01], [13.21, 2.98, 26.04], [3.12, 3.4, 2.07], [5.65, 3.44, 2.14], [4.92, 5.71, 2.77], [2.42, 5.68, 2.79], [4.84, 1.68, 3.53], [2.37, 1.67, 3.55], [4.04, 3.9, 4.32], [1.57, 3.89, 4.36], [3.23, 6.1, 5.07], [5.7, 6.1, 5.08], [3.22, 2.12, 5.85], [0.74, 2.12, 5.84], [4.9, 4.34, 6.64], [2.41, 4.33, 6.63], [2.38, 0.34, 7.33], [4.84, 0.34, 7.39], [4.04, 2.55, 8.12], [1.55, 2.56, 8.16], [3.27, 4.76, 8.91], [5.73, 4.8, 8.98], [3.13, 0.76, 9.6], [0.69, 0.69, 9.66], [4.9, 2.91, 10.36], [2.47, 3.07, 10.42], [4.23, 5.15, 11.46], [4.09, 1.18, 11.75], [1.65, 1.31, 11.74], [1.78, 5.2, 11.41], [5.78, 3.23, 12.77], [3.35, 3.25, 12.76], [5.03, 1.06, 13.89], [2.54, 1.01, 13.88], [2.52, 4.96, 14.32], [4.99, 4.89, 14.4], [3.48, 2.79, 15.3], [0.96, 2.77, 15.39], [1.71, 0.51, 16.06], [4.19, 0.51, 16.06], [1.78, 4.52, 16.78], [4.24, 4.52, 16.8], [2.58, 2.31, 17.58], [5.04, 2.3, 17.63], [3.38, 0.1, 18.33], [0.91, 0.09, 18.36], [3.39, 4.07, 19.11], [5.87, 4.08, 19.13], [1.7, 1.88, 19.87], [4.2, 1.86, 19.9], [4.24, 5.84, 20.6], [1.78, 5.85, 20.65], [2.56, 3.63, 21.4], [5.04, 3.59, 21.45], [3.31, 1.43, 22.17], [0.87, 1.4, 22.22], [3.49, 5.41, 22.85], [5.91, 5.46, 22.88], [1.69, 3.16, 23.66], [4.17, 3.06, 23.73], [8.09, 3.4, 2.06], [10.61, 3.44, 2.13], [9.87, 5.72, 2.78], [7.38, 5.68, 2.79], [9.8, 1.67, 3.52], [7.33, 1.67, 3.55], [9.0, 3.9, 4.31], [6.53, 3.89, 4.36], [8.18, 6.11, 5.06], [10.66, 6.1, 5.09], [8.17, 2.12, 5.85], [5.7, 2.13, 5.87], [9.87, 4.3, 6.61], [7.37, 4.33, 6.62], [7.33, 0.37, 7.35], [9.79, 0.34, 7.36], [9.02, 2.55, 8.14], [6.53, 2.62, 8.23], [8.3, 4.74, 8.86], [10.71, 4.78, 8.94], [8.09, 0.77, 9.62], [5.67, 0.69, 9.64], [9.88, 3.04, 10.42], [7.41, 3.15, 10.52], [9.15, 5.17, 11.42], [9.04, 1.2, 11.75], [6.58, 1.25, 11.73], [6.88, 5.29, 12.22], [10.73, 3.23, 12.78], [8.3, 3.23, 12.84], [9.98, 1.09, 13.89], [7.5, 1.03, 13.89], [7.5, 4.94, 14.47], [9.99, 4.9, 14.47], [8.44, 2.78, 15.37], [5.92, 2.74, 15.4], [6.66, 0.48, 16.05], [9.15, 0.51, 16.06], [6.72, 4.51, 16.81], [9.2, 4.53, 16.82], [7.53, 2.29, 17.6], [10.0, 2.3, 17.63], [8.35, 0.09, 18.34], [5.87, 0.09, 18.36], [8.35, 4.07, 19.12], [10.83, 4.08, 19.12], [6.67, 1.87, 19.88], [9.16, 1.85, 19.9], [9.2, 5.84, 20.6], [6.74, 5.85, 20.66], [7.52, 3.63, 21.4], [10.0, 3.59, 21.44], [8.26, 1.43, 22.17], [5.82, 1.39, 22.23], [8.45, 5.41, 22.85], [10.87, 5.46, 22.88], [6.65, 3.16, 23.66], [9.13, 3.06, 23.73], [13.04, 3.4, 2.07], [15.57, 3.44, 2.13], [14.84, 5.72, 2.77], [12.34, 5.69, 2.8], [14.76, 1.67, 3.52], [12.29, 1.67, 3.55], [13.96, 3.9, 4.31], [11.48, 3.9, 4.36], [13.15, 6.12, 5.07], [15.62, 6.11, 5.08], [13.15, 2.13, 5.84], [10.66, 2.11, 5.85], [14.82, 4.32, 6.6], [12.34, 4.33, 6.62], [12.29, 0.36, 7.33], [14.79, 0.35, 7.37], [13.99, 2.58, 8.13], [11.51, 2.59, 8.2], [13.23, 4.77, 8.88], [15.67, 4.79, 8.94], [12.94, 0.95, 9.55], [10.58, 0.76, 9.6], [14.89, 3.07, 10.43], [12.36, 3.18, 10.51], [14.07, 5.18, 11.39], [14.03, 1.26, 11.74], [11.5, 1.24, 11.72], [11.71, 5.24, 11.97], [15.73, 3.34, 12.75], [13.29, 3.24, 12.81], [14.95, 1.13, 13.88], [12.47, 1.02, 13.85], [12.46, 4.94, 14.37], [14.93, 4.92, 14.5], [13.39, 2.78, 15.34], [10.88, 2.75, 15.4], [11.62, 0.48, 16.02], [14.11, 0.5, 16.04], [11.7, 4.52, 16.79], [14.16, 4.51, 16.83], [12.49, 2.29, 17.58], [14.96, 2.3, 17.62], [13.31, 0.08, 18.32], [10.83, 0.09, 18.34], [13.31, 4.06, 19.12], [15.8, 4.08, 19.11], [11.63, 1.87, 19.86], [14.12, 1.85, 19.89], [14.16, 5.83, 20.6], [11.69, 5.85, 20.65], [12.48, 3.63, 21.4], [14.96, 3.59, 21.44], [13.22, 1.43, 22.16], [10.79, 1.4, 22.22], [13.41, 5.4, 22.85], [15.83, 5.46, 22.88], [11.61, 3.16, 23.66], [14.09, 3.06, 23.73], [-0.8, -0.3, 10.58]], "top_of_the_easiest_route_A": [[1.58, 5.12, 0.62], [4.07, 5.17, 0.62], [4.09, 1.24, 1.09], [1.61, 1.28, 1.19], [2.44, 1.02, 24.66], [2.53, 4.99, 24.97], [5.0, 4.94, 24.97], [4.84, 0.95, 25.12], [0.86, 2.94, 26.01], [3.29, 2.98, 26.04], [6.54, 5.12, 0.62], [9.03, 5.17, 0.62], [9.05, 1.24, 1.09], [6.57, 1.28, 1.19], [7.4, 1.02, 24.66], [7.49, 4.99, 24.97], [9.96, 4.94, 24.97], [9.8, 0.95, 25.12], [5.82, 2.94, 26.01], [8.25, 2.98, 26.04], [11.5, 5.12, 0.62], [13.99, 5.17, 0.62], [14.01, 1.24, 1.09], [11.53, 1.28, 1.19], [12.36, 1.02, 24.66], [12.45, 4.99, 24.97], [14.92, 4.94, 24.97], [14.76, 0.95, 25.12], [10.78, 2.94, 26.01], [13.21, 2.98, 26.04], [3.12, 3.4, 2.07], [5.65, 3.44, 2.14], [4.92, 5.71, 2.77], [2.42, 5.68, 2.79], [4.83, 1.66, 3.52], [2.37, 1.66, 3.55], [4.04, 3.89, 4.31], [1.57, 3.89, 4.35], [3.23, 6.1, 5.07], [5.7, 6.1, 5.08], [3.21, 2.11, 5.84], [0.74, 2.1, 5.84], [4.91, 4.31, 6.6], [2.41, 4.33, 6.6], [2.37, 0.34, 7.35], [4.84, 0.32, 7.38], [4.05, 2.53, 8.1], [1.57, 2.59, 8.17], [3.31, 4.73, 8.86], [5.76, 4.77, 8.93], [3.13, 0.79, 9.59], [0.69, 0.76, 9.59], [4.91, 2.96, 10.32], [2.42, 3.1, 10.48], [4.0, 5.22, 11.21], [4.08, 1.2, 11.73], [1.57, 1.2, 11.72], [1.73, 5.24, 12.0], [5.87, 3.18, 12.74], [3.37, 3.27, 12.78], [5.03, 1.1, 13.87], [2.54, 1.08, 13.87], [2.51, 4.95, 14.41], [5.1, 5.01, 14.56], [3.48, 2.8, 15.35], [0.96, 2.79, 15.43], [1.72, 0.52, 16.03], [4.2, 0.52, 16.05], [1.78, 4.54, 16.82], [4.24, 4.54, 16.84], [2.58, 2.31, 17.6], [5.04, 2.31, 17.63], [3.39, 0.1, 18.32], [0.91, 0.1, 18.35], [3.4, 4.08, 19.13], [5.88, 4.1, 19.11], [1.71, 1.89, 19.87], [4.2, 1.86, 19.9], [4.24, 5.85, 20.62], [1.78, 5.86, 20.66], [2.56, 3.64, 21.41], [5.04, 3.6, 21.44], [3.3, 1.44, 22.16], [0.87, 1.4, 22.23], [3.49, 5.42, 22.85], [5.91, 5.47, 22.88], [1.69, 3.16, 23.66], [4.17, 3.06, 23.73], [8.09, 3.4, 2.07], [10.61, 3.44, 2.13], [9.88, 5.71, 2.77], [7.38, 5.68, 2.8], [9.8, 1.67, 3.53], [7.33, 1.67, 3.55], [9.0, 3.89, 4.32], [6.53, 3.89, 4.36], [8.19, 6.09, 5.07], [10.66, 6.09, 5.08], [8.18, 2.12, 5.86], [5.69, 2.1, 5.83], [9.85, 4.32, 6.62], [7.38, 4.34, 6.65], [7.34, 0.33, 7.33], [9.8, 0.33, 7.4], [9.02, 2.56, 8.15], [6.53, 2.55, 8.12], [8.26, 4.77, 9.0], [10.7, 4.79, 8.96], [8.09, 0.74, 9.58], [5.66, 0.7, 9.62], [9.9, 3.03, 10.42], [7.42, 3.0, 10.4], [9.14, 5.16, 11.44], [9.05, 1.2, 11.72], [6.57, 1.2, 11.72], [6.69, 5.15, 11.28], [10.72, 3.25, 12.78], [8.29, 3.23, 12.77], [10.01, 1.05, 13.87], [7.52, 1.01, 13.87], [7.54, 4.98, 14.36], [9.99, 4.94, 14.41], [8.45, 2.8, 15.29], [5.92, 2.76, 15.41], [6.66, 0.49, 16.03], [9.15, 0.52, 16.05], [6.73, 4.55, 16.76], [9.2, 4.54, 16.79], [7.54, 2.32, 17.56], [10.0, 2.32, 17.62], [8.35, 0.11, 18.33], [5.87, 0.1, 18.34], [8.35, 4.08, 19.1], [10.84, 4.09, 19.12], [6.67, 1.89, 19.86], [9.16, 1.87, 19.89], [9.2, 5.84, 20.6], [6.74, 5.86, 20.65], [7.52, 3.64, 21.39], [10.01, 3.6, 21.45], [8.26, 1.44, 22.16], [5.83, 1.4, 22.22], [8.45, 5.41, 22.85], [10.87, 5.47, 22.88], [6.65, 3.16, 23.66], [9.13, 3.06, 23.73], [13.04, 3.4, 2.06], [15.57, 3.44, 2.13], [14.84, 5.71, 2.77], [12.34, 5.68, 2.79], [14.76, 1.67, 3.52], [12.29, 1.67, 3.55], [13.96, 3.89, 4.31], [11.5, 3.88, 4.35], [13.15, 6.09, 5.06], [15.63, 6.1, 5.09], [13.14, 2.12, 5.84], [10.66, 2.11, 5.86], [14.82, 4.3, 6.59], [12.33, 4.32, 6.62], [12.29, 0.35, 7.34], [14.75, 0.35, 7.36], [13.97, 2.56, 8.13], [11.5, 2.6, 8.2], [13.23, 4.74, 8.89], [15.67, 4.77, 8.95], [13.05, 0.78, 9.6], [10.62, 0.74, 9.62], [14.84, 3.02, 10.42], [12.37, 3.14, 10.49], [14.1, 5.15, 11.43], [14.01, 1.16, 11.75], [11.53, 1.29, 11.72], [11.71, 5.24, 11.94], [15.71, 3.22, 12.78], [13.26, 3.19, 12.82], [14.95, 1.14, 13.93], [12.45, 1.04, 13.89], [12.45, 4.95, 14.35], [14.92, 4.89, 14.44], [13.39, 2.81, 15.36], [10.88, 2.76, 15.4], [11.61, 0.5, 16.05], [14.12, 0.56, 16.11], [11.7, 4.53, 16.79], [14.16, 4.54, 16.82], [12.49, 2.32, 17.6], [14.96, 2.33, 17.65], [13.3, 0.12, 18.36], [10.83, 0.11, 18.36], [13.31, 4.08, 19.13], [15.8, 4.1, 19.13], [11.63, 1.89, 19.88], [14.12, 1.87, 19.91], [14.16, 5.85, 20.6], [11.7, 5.85, 20.65], [12.48, 3.64, 21.41], [14.96, 3.61, 21.46], [13.22, 1.44, 22.17], [10.79, 1.4, 22.23], [13.41, 5.42, 22.85], [15.83, 5.47, 22.89], [11.61, 3.16, 23.66], [14.09, 3.06, 23.74], [5.11, 4.85, 12.64]]}, "run_times": ["search for forms and paths on the learned potential PET-MAD (205 atoms): 10,818 s on 16 vCPUs (AMD EPYC).", "r²SCAN relaxations of forms, paths and saddles in the DFT code, 47 runs (205 atoms): 61 to 1,573 s each on 16 vCPUs (AMD EPYC, Intel Xeon).", "search for forms and paths on the learned potential PET-MAD, 13 runs (129 to 205 atoms): 2 to 1,077 s each on 8 vCPUs (AMD EPYC, Intel Xeon).", "r²SCAN single point, with a search for lower electronic states, in the DFT code, 23 runs (129 to 205 atoms): 257 to 3,414 s each on 16 vCPUs (AMD EPYC, Intel Xeon).", "PBEsol stresses of the perfect crystal, for its lattice, in the DFT code (2 atoms): 5 s on 16 vCPUs (AMD EPYC).", "PBEsol single point, with a search for lower electronic states, in the DFT code, 6 runs (129 to 205 atoms): 129 to 1,131 s each on 16 vCPUs (AMD EPYC, Intel Xeon).", "PBEsol single point, with a search for lower electronic states, in the DFT code, 2 runs (205 atoms): 30 to 31 s each on one H100.", "RPBE stresses of the perfect crystal, for its lattice, in the DFT code (2 atoms): 7 s on 16 vCPUs (AMD EPYC).", "RPBE single point, with a search for lower electronic states, in the DFT code, 6 runs (129 to 205 atoms): 179 to 1,771 s each on 16 vCPUs (AMD EPYC, Intel Xeon).", "RPBE single point, with a search for lower electronic states, in the DFT code, 2 runs (129 to 205 atoms): 29 to 33 s each on one H100.", "r²SCAN relaxations of forms, paths and saddles in the DFT code, 3 runs (129 atoms): 172 to 382 s each on 8 vCPUs (AMD EPYC, Intel Xeon).", "r²SCAN single point, with a search for lower electronic states, in the DFT code (128 atoms): 31 s on one H200.", "PBEsol single point, with a search for lower electronic states, in the DFT code (128 atoms): 17 s on one H200.", "RPBE single point, with a search for lower electronic states, in the DFT code (128 atoms): 22 s on one H200."]}